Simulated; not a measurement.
{"material": "P-3m1 ZrSe₂(0001) on P-3c1 Mg₄Ta₂O₉(0001)", "family": "junctions of semiconductors and insulators", "design": {"substrate": "Mg4Ta2O9", "film": "ZrSe2", "fit": 1}, "method": "One abrupt interface between two stoichiometric slabs in vacuum, at 0 K, with the film strained to the substrate. Indices are on the axes of each space group's standard setting. Each crystal was relaxed beforehand in r²SCAN+rVV10 in VASP. The learned potential PET-MAD ranked its faces and endings, and with D3 chose the arrangement, and but for magnetic metals and some other magnets set the film's thinning and inner displacements and each slab's far face, which DFT holds as they are. r²SCAN+rVV10 in our DFT code (PAW, 480 eV, dipole correction) relaxed up to 6 Å on each side of the interface, and the same atoms of each slab alone, for up to three pairs of endings. The values are those of the pair with the highest work of separation less the cost of its two cuts, which is the potential's less what the bare slabs gain in DFT. Band edges are those of the unstrained bulk crystals in HSE06, plus any spin–orbit shift from r²SCAN in VASP, lined up by the atoms' potentials in each slab's middle, and followed to the interface along any field there.", "check_against_measurements": {"summary": "The valence offsets were compared with published measurements on 103 pairs, whatever face was measured, and the conduction offsets on 40, many of them derived from measured gaps. They were 0.91 and 0.93 eV off (root mean square). Half of the valence offsets were within 0.38 eV, but 19 missed by over 1 eV, and the worst by 3.9 eV. Sorted afterwards, those with a face that is said to be made neutral by a partly filled plane, or with a warning of a field, did no better than predicting no change, and those with a gap of over 6 eV were about 1.2 eV off. The work and the dipole are unchecked. About a fifth of the library was added after this comparison: most of its magnets, ordered alloys and semimetals, every crystal of over 24 atoms, and those with Pr, Nd or a noble gas.", "properties": {"valence offset": {"bar": "missed, with a mean error in a change of 0.92 eV, against a bar of 0.35 and 1.76 for predicting no change", "least_change_taken_as_resolved": "0.95 eV"}, "conduction offset": {"bar": "missed, with a mean error in a change of 0.70 eV, against a bar of 0.35 and 1.42 for predicting no change", "least_change_taken_as_resolved": "0.95 eV"}}}, "warnings": ["Only those faces of Mg₄Ta₂O₉ that have small cells were tried, so it may have one of lower energy.", "Nothing tests how far the two crystals would react in time, or whether this interface could be grown. Other faces, endings or oxygen contents can give very different values."], "substrate": {"formula": "Mg4Ta2O9", "space_group": "P-3c1", "lattice_lengths_A": [5.135, 5.135, 13.96], "face": "(0001)", "cells_in_the_ending": 1, "outer_planes_before_relaxing": "Mg, O₃ at 1.0 Å, Ta at 1.8 Å, Mg at 2.4 Å", "on_the_relaxed_bare_face": "each element's outermost atom lies at a depth of 0.0 Å for Mg, 0.3 Å for O and 1.2 Å for Ta", "hse06_gap_eV": 5.89, "r2scan_rvv10_gap_without_spin_orbit_coupling_eV": 4.82, "spin_orbit_coupling_included": true, "bare_ionisation_energy_eV": 6.44, "bare_electron_affinity_eV": 0.55}, "film": {"formula": "ZrSe2", "space_group": "P-3m1", "lattice_lengths_A": [3.796, 3.796, 6.192], "face": "(0001)", "cells_in_the_ending": 1, "outer_planes_before_relaxing": "Se, Zr at 1.6 Å", "on_the_relaxed_bare_face": "each element's outermost atom lies at a depth of 0.0 Å for Se and 1.5 Å for Zr", "note": "The lattice lengths are the unstrained crystal's, and the bare levels the strained film's.", "hse06_gap_eV": 0.85, "r2scan_rvv10_gap_without_spin_orbit_coupling_eV": 0.6, "spin_orbit_coupling_included": true, "bare_ionisation_energy_eV": 6.04, "bare_electron_affinity_eV": 5.2}, "fit": "7 cells of ZrSe₂(0001) on 4 of Mg₄Ta₂O₉(0001), with [41-50] along [11-20], in 91.4 Å² and 264 atoms; the film is strained by +2.3% and +2.3% in the plane and −1.1% along its normal", "values": {"valence_offset_eV": 0.35, "conduction_offset_eV": -4.69, "work_of_separation_J_per_m2": 0.37, "shortest_distance_across_A": 2.87, "interface_dipole_eV": -0.04, "alignment": "straddling (type I), with the lower conduction edge in ZrSe₂ and the higher valence edge in ZrSe₂"}, "standard_errors": {}, "definitions": {"valence_offset_eV": "The film's valence edge less the substrate's.", "conduction_offset_eV": "The film's conduction edge less the substrate's.", "work_of_separation_J_per_m2": "The energy to part the interface into two relaxed slabs, with the film still strained.", "shortest_distance_across_A": "The shortest distance between an atom of the substrate and one of the film.", "interface_dipole_eV": "How far joining raises the film's levels against the substrate's, from where a common vacuum level puts them."}, "search": ["the learned potential PET-MAD, with D3's dispersion, relaxed 32 placings, and has a work of separation of 0.65 J/m² for this one", "Mg₄Ta₂O₉ ends, before relaxing and in one cell of its face, in Mg, O₃ at 1.0 Å, Ta at 1.8 Å, Mg at 2.4 Å", "ZrSe₂ ends, before relaxing and in one cell of its face, in Se, Zr at 1.6 Å"], "other_endings": [], "bonding": "shortest distance across 2.87 Å (Se–Mg, the film's atom first); contacts within 1.17 times their covalent radii and 0.7 Å of both atoms' shortest: Se–Mg 3.3 per nm² at 2.87–2.88 Å", "structure": {"cell_A": [[10.271, 0.0, 0.0], [-5.135, 8.895, 0.0], [0.0, 0.0, 57.6]], "symbols": "Mg O O O Ta Mg O O O Mg Ta O O O Mg Mg O O O Ta Mg O O O Mg Ta O O O Mg Mg O O O Ta Mg O O O Mg Ta O O O Mg Mg O O O Ta Mg O O O Mg Ta O O O Mg Mg O O O Ta Mg O O O Mg Ta O O O Mg Mg O O O Ta Mg O O O Mg Ta O O O Mg Mg O O O Ta Mg O O O Mg Ta O O O Mg Mg O O O Ta Mg O O O Mg Ta O O O Mg Mg O O O Ta Mg O O O Mg Ta O O O Mg Mg O O O Ta Mg O O O Mg Ta O O O Mg Mg O O O Ta Mg O O O Mg Ta O O O Mg Mg O O O Ta Mg O O O Mg Ta O O O Mg Se Zr Se Se Zr Se Se Zr Se Se Zr Se Se Zr Se Se Zr Se Se Zr Se Se Zr Se Se Zr Se Se Zr Se Se Zr Se Se Zr Se Se Zr Se Se Zr Se Se Zr Se Se Zr Se Se Zr Se Se Zr Se Se Zr Se Se Zr Se Se Zr Se Se Zr Se Se Zr Se Se Zr Se Se Zr Se Se Zr Se Se Zr Se Se Zr Se", "substrate_atoms": 180, "positions_from_the_learned_potential_A": [[-0.0, 2.96, 7.08], [4.19, 1.39, 7.46], [1.68, 0.12, 7.47], [1.84, 2.93, 7.47], [5.13, 8.89, 8.3], [2.57, 1.48, 8.83], [8.45, 3.15, 9.79], [0.75, 1.3, 9.78], [-1.5, 8.89, 9.78], [-0.0, 2.96, 10.65], [-5.13, 8.89, 11.28], [1.6, 3.02, 12.1], [-0.85, 4.32, 12.1], [-0.75, 1.55, 12.1], [2.57, 1.48, 13.05], [0.0, 2.96, 13.5], [0.97, 1.42, 14.46], [3.42, 0.13, 14.46], [3.32, 2.9, 14.46], [0.0, 0.0, 15.27], [2.57, 1.48, 15.93], [-0.74, 1.29, 16.77], [1.82, 3.16, 16.77], [1.49, 0.0, 16.77], [0.0, 2.96, 17.6], [0.0, 0.0, 18.27], [-1.6, 3.02, 19.08], [0.85, 4.32, 19.08], [0.75, 1.55, 19.08], [2.57, 1.48, 20.03], [0.0, 2.96, 20.48], [4.17, 1.42, 21.44], [1.72, 0.13, 21.44], [1.82, 2.9, 21.44], [5.13, 8.89, 22.27], [2.57, 1.48, 22.92], [-1.8, 3.16, 23.75], [0.73, 1.31, 23.74], [-1.5, 8.87, 23.74], [0.0, 2.97, 24.75], [0.0, 0.02, 25.25], [1.66, 3.04, 26.08], [-0.88, 4.36, 26.07], [-0.78, 1.52, 26.06], [2.56, 1.48, 26.75], [-2.57, 7.41, 7.08], [1.62, 5.83, 7.46], [-0.89, 4.57, 7.47], [-0.73, 7.37, 7.47], [7.7, 4.44, 8.3], [-0.0, 5.93, 8.83], [5.88, 7.6, 9.79], [-1.82, 5.75, 9.78], [1.07, 4.44, 9.78], [-2.57, 7.41, 10.65], [-2.57, 4.45, 11.28], [-0.97, 7.47, 12.1], [-3.42, 8.77, 12.1], [-3.32, 6.0, 12.1], [0.0, 5.93, 13.05], [-2.57, 7.41, 13.5], [-1.6, 5.87, 14.46], [0.85, 4.57, 14.46], [0.75, 7.34, 14.46], [-2.57, 4.45, 15.27], [0.0, 5.93, 15.93], [-3.31, 5.73, 16.77], [-0.74, 7.61, 16.77], [-1.08, 4.45, 16.77], [-2.57, 7.41, 17.6], [-2.57, 4.45, 18.27], [-4.17, 7.47, 19.08], [-1.72, 8.77, 19.08], [-1.82, 6.0, 19.08], [0.0, 5.93, 20.03], [-2.57, 7.41, 20.48], [1.6, 5.87, 21.44], [-0.85, 4.57, 21.44], [-0.75, 7.34, 21.44], [7.7, 4.45, 22.28], [-0.0, 5.92, 22.92], [-4.37, 7.62, 23.74], [-1.84, 5.75, 23.75], [1.07, 4.42, 23.74], [-2.58, 7.41, 24.75], [-2.57, 4.45, 25.26], [-0.92, 7.46, 26.06], [-3.46, 8.82, 26.08], [-3.34, 5.96, 26.06], [0.04, 5.93, 26.65], [5.13, 2.96, 7.08], [9.32, 1.39, 7.46], [6.81, 0.12, 7.47], [6.97, 2.93, 7.47], [-0.0, 8.89, 8.3], [7.7, 1.48, 8.83], [3.32, 3.15, 9.79], [5.88, 1.3, 9.78], [3.64, 8.89, 9.78], [5.13, 2.96, 10.65], [0.0, 8.89, 11.28], [6.73, 3.02, 12.1], [4.28, 4.32, 12.1], [4.39, 1.55, 12.1], [7.7, 1.48, 13.05], [5.14, 2.96, 13.5], [6.1, 1.42, 14.46], [8.55, 0.13, 14.46], [8.45, 2.9, 14.46], [5.14, 0.0, 15.27], [7.7, 1.48, 15.93], [4.39, 1.29, 16.77], [6.96, 3.16, 16.77], [6.62, 0.0, 16.77], [5.14, 2.96, 17.6], [5.14, 0.0, 18.27], [3.54, 3.02, 19.08], [5.99, 4.32, 19.08], [5.88, 1.55, 19.08], [7.7, 1.48, 20.03], [5.14, 2.96, 20.48], [9.3, 1.42, 21.44], [6.85, 0.13, 21.44], [6.95, 2.9, 21.44], [0.0, 8.89, 22.27], [7.7, 1.49, 22.92], [3.34, 3.16, 23.74], [5.86, 1.31, 23.74], [3.64, 8.89, 23.72], [5.14, 2.96, 24.75], [-0.02, 8.89, 25.25], [6.78, 3.03, 26.07], [4.27, 4.37, 26.06], [4.36, 1.5, 26.08], [7.67, 1.46, 26.65], [2.57, 7.41, 7.08], [6.76, 5.83, 7.46], [4.24, 4.57, 7.47], [4.4, 7.37, 7.47], [2.57, 4.44, 8.3], [5.13, 5.93, 8.83], [0.75, 7.6, 9.79], [3.31, 5.75, 9.78], [6.2, 4.44, 9.78], [2.57, 7.41, 10.65], [2.57, 4.45, 11.28], [4.17, 7.47, 12.1], [1.72, 8.77, 12.1], [1.82, 6.0, 12.1], [5.14, 5.93, 13.05], [2.57, 7.41, 13.5], [3.54, 5.87, 14.46], [5.99, 4.57, 14.46], [5.88, 7.34, 14.46], [2.57, 4.45, 15.27], [5.14, 5.93, 15.93], [1.82, 5.73, 16.77], [4.39, 7.61, 16.77], [4.05, 4.45, 16.77], [2.57, 7.41, 17.6], [2.57, 4.45, 18.27], [0.97, 7.47, 19.08], [3.42, 8.77, 19.08], [3.32, 6.0, 19.08], [5.14, 5.93, 20.03], [2.57, 7.41, 20.48], [6.73, 5.87, 21.44], [4.28, 4.57, 21.44], [4.39, 7.34, 21.44], [2.57, 4.45, 22.27], [5.14, 5.93, 22.92], [0.75, 7.6, 23.73], [3.31, 5.75, 23.72], [6.21, 4.43, 23.74], [2.57, 7.41, 24.7], [2.58, 4.44, 25.25], [4.2, 7.5, 26.0], [1.68, 8.79, 26.0], [1.82, 5.96, 26.0], [5.12, 5.97, 26.66], [2.56, 7.42, 50.52], [9.17, 0.21, 49.0], [4.76, 6.99, 47.48], [2.56, 7.42, 44.46], [9.16, 0.22, 42.93], [4.76, 6.99, 41.4], [2.56, 7.42, 38.34], [9.16, 0.22, 36.81], [4.76, 6.99, 35.28], [2.56, 7.42, 32.22], [9.2, 0.23, 30.74], [4.77, 6.98, 29.21], [-1.11, 6.15, 50.52], [0.37, 7.84, 49.0], [1.09, 5.72, 47.48], [-1.11, 6.15, 44.46], [0.36, 7.84, 42.93], [1.09, 5.72, 41.4], [-1.11, 6.15, 38.34], [0.36, 7.84, 36.81], [1.09, 5.72, 35.28], [-1.1, 6.16, 32.26], [0.34, 7.87, 30.75], [1.07, 5.73, 29.21], [1.83, 3.61, 50.52], [3.3, 5.29, 49.0], [4.03, 3.18, 47.48], [1.83, 3.61, 44.46], [3.29, 5.3, 42.93], [4.03, 3.18, 41.4], [1.83, 3.61, 38.34], [3.29, 5.3, 36.81], [4.03, 3.18, 35.28], [1.81, 3.63, 32.27], [3.29, 5.27, 30.74], [4.0, 3.16, 29.2], [5.49, 4.88, 50.52], [-3.3, 6.56, 49.0], [7.69, 4.45, 47.48], [5.49, 4.88, 44.46], [-3.31, 6.57, 42.93], [7.7, 4.45, 41.4], [5.49, 4.88, 38.34], [-3.31, 6.57, 36.81], [7.7, 4.45, 35.28], [5.48, 4.89, 32.26], [-3.27, 6.57, 30.75], [7.7, 4.46, 29.21], [8.43, 2.34, 50.52], [-0.37, 4.02, 49.0], [0.36, 1.91, 47.48], [8.43, 2.34, 44.46], [-0.37, 4.03, 42.93], [0.36, 1.91, 41.4], [8.43, 2.34, 38.34], [-0.37, 4.03, 36.81], [0.36, 1.91, 35.28], [8.43, 2.33, 32.26], [-0.39, 4.0, 30.74], [0.4, 1.91, 29.2], [-4.04, 8.69, 50.52], [2.57, 1.48, 49.0], [-1.84, 8.26, 47.48], [-4.04, 8.69, 44.46], [2.56, 1.49, 42.93], [-1.84, 8.26, 41.4], [-4.04, 8.69, 38.34], [2.56, 1.49, 36.81], [-1.84, 8.26, 35.28], [-4.05, 8.67, 32.28], [2.56, 1.49, 30.81], [-1.85, 8.31, 29.2], [4.76, 1.07, 50.52], [6.23, 2.75, 49.0], [6.96, 0.64, 47.48], [4.76, 1.06, 44.46], [6.23, 2.76, 42.93], [6.96, 0.64, 41.4], [4.76, 1.06, 38.34], [6.23, 2.76, 36.81], [6.96, 0.64, 35.28], [4.79, 1.08, 32.28], [6.22, 2.8, 30.75], [6.97, 0.67, 29.21]], "relaxed_positions_A": [[-0.0, 2.96, 7.08], [4.19, 1.39, 7.46], [1.68, 0.12, 7.47], [1.84, 2.93, 7.47], [5.13, 8.89, 8.3], [2.57, 1.48, 8.83], [8.45, 3.15, 9.79], [0.75, 1.3, 9.78], [-1.5, 8.89, 9.78], [-0.0, 2.96, 10.65], [-5.13, 8.89, 11.28], [1.6, 3.02, 12.1], [-0.85, 4.32, 12.1], [-0.75, 1.55, 12.1], [2.57, 1.48, 13.05], [0.0, 2.96, 13.5], [0.97, 1.42, 14.46], [3.42, 0.13, 14.46], [3.32, 2.9, 14.46], [0.0, 0.0, 15.27], [2.57, 1.48, 15.93], [-0.74, 1.29, 16.77], [1.82, 3.16, 16.77], [1.49, 0.0, 16.77], [0.0, 2.96, 17.6], [0.0, 0.0, 18.27], [-1.6, 3.02, 19.08], [0.85, 4.32, 19.08], [0.75, 1.55, 19.08], [2.57, 1.48, 20.03], [0.0, 2.96, 20.48], [4.17, 1.42, 21.44], [1.72, 0.13, 21.44], [1.82, 2.9, 21.44], [5.13, 8.89, 22.25], [2.57, 1.48, 22.89], [-1.82, 3.15, 23.76], [0.75, 1.31, 23.76], [-1.51, 8.89, 23.76], [-0.0, 2.97, 24.74], [-0.0, 0.01, 25.23], [1.63, 3.07, 26.1], [-0.89, 4.33, 26.08], [-0.75, 1.51, 26.08], [2.57, 1.48, 26.48], [-2.57, 7.41, 7.08], [1.62, 5.83, 7.46], [-0.89, 4.57, 7.47], [-0.73, 7.37, 7.47], [7.7, 4.44, 8.3], [-0.0, 5.93, 8.83], [5.88, 7.6, 9.79], [-1.82, 5.75, 9.78], [1.07, 4.44, 9.78], [-2.57, 7.41, 10.65], [-2.57, 4.45, 11.28], [-0.97, 7.47, 12.1], [-3.42, 8.77, 12.1], [-3.32, 6.0, 12.1], [0.0, 5.93, 13.05], [-2.57, 7.41, 13.5], [-1.6, 5.87, 14.46], [0.85, 4.57, 14.46], [0.75, 7.34, 14.46], [-2.57, 4.45, 15.27], [0.0, 5.93, 15.93], [-3.31, 5.73, 16.77], [-0.74, 7.61, 16.77], [-1.08, 4.45, 16.77], [-2.57, 7.41, 17.6], [-2.57, 4.45, 18.27], [-4.17, 7.47, 19.08], [-1.72, 8.77, 19.08], [-1.82, 6.0, 19.08], [0.0, 5.93, 20.03], [-2.57, 7.41, 20.48], [1.6, 5.87, 21.44], [-0.85, 4.57, 21.44], [-0.75, 7.34, 21.44], [7.7, 4.45, 22.25], [-0.0, 5.93, 22.89], [-4.38, 7.6, 23.75], [-1.82, 5.75, 23.76], [1.07, 4.44, 23.75], [-2.57, 7.41, 24.74], [-2.57, 4.45, 25.24], [-0.94, 7.49, 26.08], [-3.47, 8.77, 26.1], [-3.3, 5.96, 26.08], [0.02, 5.92, 26.5], [5.13, 2.96, 7.08], [9.32, 1.39, 7.46], [6.81, 0.12, 7.47], [6.97, 2.93, 7.47], [-0.0, 8.89, 8.3], [7.7, 1.48, 8.83], [3.32, 3.15, 9.79], [5.88, 1.3, 9.78], [3.64, 8.89, 9.78], [5.13, 2.96, 10.65], [0.0, 8.89, 11.28], [6.73, 3.02, 12.1], [4.28, 4.32, 12.1], [4.39, 1.55, 12.1], [7.7, 1.48, 13.05], [5.14, 2.96, 13.5], [6.1, 1.42, 14.46], [8.55, 0.13, 14.46], [8.45, 2.9, 14.46], [5.14, 0.0, 15.27], [7.7, 1.48, 15.93], [4.39, 1.29, 16.77], [6.96, 3.16, 16.77], [6.62, 0.0, 16.77], [5.14, 2.96, 17.6], [5.14, 0.0, 18.27], [3.54, 3.02, 19.08], [5.99, 4.32, 19.08], [5.88, 1.55, 19.08], [7.7, 1.48, 20.03], [5.14, 2.96, 20.48], [9.3, 1.42, 21.44], [6.85, 0.13, 21.44], [6.95, 2.9, 21.44], [0.0, 8.89, 22.25], [7.7, 1.49, 22.89], [3.32, 3.14, 23.76], [5.88, 1.3, 23.75], [3.64, 8.9, 23.74], [5.14, 2.96, 24.74], [-0.01, 8.89, 25.23], [6.76, 3.06, 26.08], [4.25, 4.34, 26.08], [4.41, 1.5, 26.1], [7.68, 1.47, 26.5], [2.57, 7.41, 7.08], [6.76, 5.83, 7.46], [4.24, 4.57, 7.47], [4.4, 7.37, 7.47], [2.57, 4.44, 8.3], [5.13, 5.93, 8.83], [0.75, 7.6, 9.79], [3.31, 5.75, 9.78], [6.2, 4.44, 9.78], [2.57, 7.41, 10.65], [2.57, 4.45, 11.28], [4.17, 7.47, 12.1], [1.72, 8.77, 12.1], [1.82, 6.0, 12.1], [5.14, 5.93, 13.05], [2.57, 7.41, 13.5], [3.54, 5.87, 14.46], [5.99, 4.57, 14.46], [5.88, 7.34, 14.46], [2.57, 4.45, 15.27], [5.14, 5.93, 15.93], [1.82, 5.73, 16.77], [4.39, 7.61, 16.77], [4.05, 4.45, 16.77], [2.57, 7.41, 17.6], [2.57, 4.45, 18.27], [0.97, 7.47, 19.08], [3.42, 8.77, 19.08], [3.32, 6.0, 19.08], [5.14, 5.93, 20.03], [2.57, 7.41, 20.48], [6.73, 5.87, 21.44], [4.28, 4.57, 21.44], [4.39, 7.34, 21.44], [2.57, 4.45, 22.25], [5.14, 5.93, 22.89], [0.74, 7.59, 23.74], [3.32, 5.74, 23.74], [6.2, 4.44, 23.76], [2.57, 7.41, 24.7], [2.58, 4.44, 25.23], [4.18, 7.51, 26.03], [1.68, 8.76, 26.03], [1.84, 5.97, 26.03], [5.13, 5.95, 26.5], [2.56, 7.42, 50.5], [9.17, 0.22, 48.98], [4.76, 7.0, 47.46], [2.56, 7.42, 44.44], [9.16, 0.22, 42.91], [4.76, 7.0, 41.38], [2.56, 7.42, 38.32], [9.16, 0.22, 36.79], [4.76, 7.0, 35.25], [2.56, 7.42, 32.18], [9.19, 0.23, 30.69], [4.77, 6.99, 29.16], [-1.11, 6.15, 50.5], [0.37, 7.84, 48.98], [1.09, 5.73, 47.46], [-1.11, 6.15, 44.44], [0.36, 7.85, 42.91], [1.09, 5.73, 41.38], [-1.11, 6.15, 38.32], [0.36, 7.85, 36.79], [1.09, 5.73, 35.25], [-1.1, 6.15, 32.2], [0.34, 7.85, 30.69], [1.09, 5.73, 29.16], [1.83, 3.61, 50.5], [3.3, 5.3, 48.98], [4.03, 3.18, 47.46], [1.83, 3.61, 44.44], [3.29, 5.31, 42.91], [4.03, 3.18, 41.38], [1.83, 3.61, 38.32], [3.29, 5.31, 36.79], [4.03, 3.18, 35.25], [1.82, 3.61, 32.21], [3.3, 5.28, 30.69], [4.02, 3.18, 29.14], [5.49, 4.88, 50.5], [-3.3, 6.57, 48.98], [7.69, 4.45, 47.46], [5.49, 4.88, 44.44], [-3.31, 6.58, 42.91], [7.7, 4.46, 41.38], [5.49, 4.88, 38.32], [-3.31, 6.58, 36.79], [7.7, 4.46, 35.25], [5.5, 4.88, 32.2], [-3.28, 6.57, 30.66], [7.7, 4.46, 29.14], [8.43, 2.34, 50.5], [-0.37, 4.03, 48.98], [0.36, 1.91, 47.46], [8.43, 2.34, 44.44], [-0.37, 4.04, 42.91], [0.36, 1.91, 41.38], [8.43, 2.34, 38.32], [-0.37, 4.04, 36.79], [0.36, 1.91, 35.25], [8.43, 2.33, 32.2], [-0.39, 4.01, 30.66], [0.37, 1.91, 29.14], [-4.04, 8.69, 50.5], [2.57, 1.49, 48.98], [-1.84, 8.27, 47.46], [-4.04, 8.69, 44.44], [2.56, 1.49, 42.91], [-1.84, 8.27, 41.38], [-4.04, 8.69, 38.32], [2.56, 1.49, 36.79], [-1.84, 8.27, 35.25], [-4.04, 8.68, 32.21], [2.56, 1.49, 30.68], [-1.84, 8.28, 29.14], [4.76, 1.07, 50.5], [6.23, 2.76, 48.98], [6.96, 0.64, 47.46], [4.76, 1.07, 44.44], [6.23, 2.76, 42.91], [6.96, 0.64, 41.38], [4.76, 1.07, 38.32], [6.23, 2.76, 36.79], [6.96, 0.64, 35.25], [4.77, 1.07, 32.21], [6.22, 2.78, 30.66], [6.97, 0.65, 29.16]], "largest_force_eV_per_A": 0.031}, "run_times": ["structure search with the learned potential PET-MAD and D3 (264 atoms): 308 s on 16 vCPUs (Intel Xeon).", "r²SCAN+rVV10 potentials and edges of a bulk crystal in our DFT code, 2 runs (3 to 30 atoms): 6 to 8 s each on 16 vCPUs (AMD EPYC).", "HSE06 band edges of a bulk crystal in our DFT code (30 atoms): 26 s on 60 vCPUs (AMD EPYC).", "HSE06 band edges of a bulk crystal in our DFT code (3 atoms): 7 s on 16 vCPUs (AMD EPYC).", "r²SCAN+rVV10 relaxation of a slab in our DFT code, 3 runs (84 to 264 atoms): 116 to 1,125 s each on 16 vCPUs (Intel Xeon).", "r²SCAN+rVV10 single point of a slab in our DFT code (264 atoms): 699 s on 60 vCPUs (Intel Xeon).", "r²SCAN+rVV10 single point of a slab in our DFT code, 2 runs (84 to 180 atoms): 77 to 181 s each on 16 vCPUs (AMD EPYC, Intel Xeon)."]}